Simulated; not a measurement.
{"series": "Ordered monolayers: R–COOH → RCOO* + ½ H₂; bare TiN(100); 4.48 molecules per nm²", "what_changes": "the tail", "about": "These values are gathered from the members' own records, and the series may have further members that aren't given here. A pair of members is compared in the methods that have both. The methods disagree on it if two put it in opposite orders, each by more than any stated margin, and it's otherwise too close to tell if one is within that margin. Signs are counted likewise. A percentage is null where the mean size is within the margin. Agreement between methods doesn't show that they're right.", "quantities": [{"quantity": "the energy of the equation, per molecule, in eV", "methods_and_checks": ["Plane-wave PAW DFT in VASP 6.6.1, at 0 K with no vibrations. rev-vdW-DF2 relaxed the structures, and r²SCAN+rVV10, optB88-vdW and BEEF-vdW are single points on those. These calculations missed our marks against measured monolayers, as their changes of work function are off by 69 to 87%, mostly too negative, and their energies are unchecked. A second, harder search of 55 random layers found a packing over 0.1 eV lower for 3 of them, by up to 0.3 eV (16%). It moved their changes of work function, which depend strongly on the packing, by about 0.14 eV (12%) on average, and by up to 1.6 eV."], "members": [{"member": "R = ethyl", "rev-vdW-DF2": -2.39, "r²SCAN+rVV10": -2.65, "optB88-vdW": -2.63, "BEEF-vdW": -2.17}, {"member": "R = butyl", "rev-vdW-DF2": -2.56, "r²SCAN+rVV10": -2.82, "optB88-vdW": -2.87, "BEEF-vdW": -2.33}, {"member": "R = phenyl", "rev-vdW-DF2": -2.59, "r²SCAN+rVV10": -2.88, "optB88-vdW": -2.9, "BEEF-vdW": -2.29}, {"member": "R = benzyl", "rev-vdW-DF2": -2.64, "r²SCAN+rVV10": -2.94, "optB88-vdW": -2.99, "BEEF-vdW": -2.28}, {"member": "R = octyl", "rev-vdW-DF2": -2.9, "r²SCAN+rVV10": -3.15, "optB88-vdW": -3.34, "BEEF-vdW": -2.63}, {"member": "R = 11-aminoundecyl", "rev-vdW-DF2": -3.24, "r²SCAN+rVV10": -3.5, "optB88-vdW": -3.82, "BEEF-vdW": -2.89}, {"member": "R = 11-hydroxyundecyl", "rev-vdW-DF2": -3.24, "r²SCAN+rVV10": -3.5, "optB88-vdW": -3.81, "BEEF-vdW": -2.92}, {"member": "R = undec-10-enyl", "rev-vdW-DF2": -3.13, "r²SCAN+rVV10": -3.4, "optB88-vdW": -3.67, "BEEF-vdW": -2.8}, {"member": "R = 12,12,12-trifluorododecyl", "rev-vdW-DF2": -3.25, "r²SCAN+rVV10": -3.54, "optB88-vdW": -3.88, "BEEF-vdW": -2.88}, {"member": "R = biphenyl-4-yl", "rev-vdW-DF2": -2.95, "r²SCAN+rVV10": -3.26, "optB88-vdW": -3.39, "BEEF-vdW": -2.58}, {"member": "R = dodecyl", "rev-vdW-DF2": -3.25, "r²SCAN+rVV10": -3.5, "optB88-vdW": -3.83, "BEEF-vdW": -2.93}, {"member": "R = octadecyl", "rev-vdW-DF2": -3.78, "r²SCAN+rVV10": -4.02, "optB88-vdW": -4.57, "BEEF-vdW": -3.41}], "agreement": {"margin": 0.1, "all methods": {"on_each_member's_sign": {"agree": 12, "disagree": 0}, "on_each_pair's_order": {"agree": 52, "disagree": 0, "too_close_to_tell": 14}}, "r²SCAN+rVV10 against rev-vdW-DF2": {"on_each_member's_sign": {"agree": 12, "disagree": 0}, "on_each_pair's_order": {"agree": 53, "disagree": 0, "too_close_to_tell": 13}, "mean_difference": -0.27, "mean_absolute_difference_as_percent_of_the_mean_size": 9.0, "mean_absolute_difference_in_changes_between_members_as_percent_of_their_mean_size": 5.5}, "optB88-vdW against rev-vdW-DF2": {"on_each_member's_sign": {"agree": 12, "disagree": 0}, "on_each_pair's_order": {"agree": 56, "disagree": 0, "too_close_to_tell": 10}, "mean_difference": -0.482, "mean_absolute_difference_as_percent_of_the_mean_size": 16.1, "mean_absolute_difference_in_changes_between_members_as_percent_of_their_mean_size": 41.1}, "BEEF-vdW against rev-vdW-DF2": {"on_each_member's_sign": {"agree": 12, "disagree": 0}, "on_each_pair's_order": {"agree": 54, "disagree": 0, "too_close_to_tell": 12}, "mean_difference": 0.318, "mean_absolute_difference_as_percent_of_the_mean_size": 10.6, "mean_absolute_difference_in_changes_between_members_as_percent_of_their_mean_size": 13.2}}}, {"quantity": "the change of work function, in eV", "methods_and_checks": ["Plane-wave PAW DFT in VASP 6.6.1, at 0 K with no vibrations. rev-vdW-DF2 relaxed the structures, and r²SCAN+rVV10, optB88-vdW and BEEF-vdW are single points on those. These calculations missed our marks against measured monolayers, as their changes of work function are off by 69 to 87%, mostly too negative, and their energies are unchecked. A second, harder search of 55 random layers found a packing over 0.1 eV lower for 3 of them, by up to 0.3 eV (16%). It moved their changes of work function, which depend strongly on the packing, by about 0.14 eV (12%) on average, and by up to 1.6 eV."], "members": [{"member": "R = ethyl", "rev-vdW-DF2": 0.11, "r²SCAN+rVV10": 0.22, "optB88-vdW": 0.15, "BEEF-vdW": 0.26}, {"member": "R = butyl", "rev-vdW-DF2": 0.09, "r²SCAN+rVV10": 0.21, "optB88-vdW": 0.15, "BEEF-vdW": 0.24}, {"member": "R = phenyl", "rev-vdW-DF2": -0.19, "r²SCAN+rVV10": -0.08, "optB88-vdW": -0.16, "BEEF-vdW": -0.07}, {"member": "R = benzyl", "rev-vdW-DF2": 0.27, "r²SCAN+rVV10": 0.4, "optB88-vdW": 0.32, "BEEF-vdW": 0.42}, {"member": "R = octyl", "rev-vdW-DF2": 0.1, "r²SCAN+rVV10": 0.21, "optB88-vdW": 0.15, "BEEF-vdW": 0.24}, {"member": "R = 11-aminoundecyl", "rev-vdW-DF2": -0.74, "r²SCAN+rVV10": -0.63, "optB88-vdW": -0.69, "BEEF-vdW": -0.56}, {"member": "R = 11-hydroxyundecyl", "rev-vdW-DF2": 0.1, "r²SCAN+rVV10": 0.2, "optB88-vdW": 0.15, "BEEF-vdW": 0.26}, {"member": "R = undec-10-enyl", "rev-vdW-DF2": 0.44, "r²SCAN+rVV10": 0.56, "optB88-vdW": 0.48, "BEEF-vdW": 0.58}, {"member": "R = 12,12,12-trifluorododecyl", "rev-vdW-DF2": 1.57, "r²SCAN+rVV10": 1.71, "optB88-vdW": 1.63, "BEEF-vdW": 1.73}, {"member": "R = biphenyl-4-yl", "rev-vdW-DF2": -0.21, "r²SCAN+rVV10": -0.09, "optB88-vdW": -0.17, "BEEF-vdW": -0.09}, {"member": "R = dodecyl", "rev-vdW-DF2": 0.08, "r²SCAN+rVV10": 0.2, "optB88-vdW": 0.13, "BEEF-vdW": 0.23}, {"member": "R = octadecyl", "rev-vdW-DF2": 0.08, "r²SCAN+rVV10": 0.19, "optB88-vdW": 0.12, "BEEF-vdW": 0.22}], "agreement": {"margin": 0.3, "all methods": {"on_each_member's_sign": {"agree": 3, "disagree": 0, "too_close_to_tell": 9}, "on_each_pair's_order": {"agree": 32, "disagree": 0, "too_close_to_tell": 34}}, "r²SCAN+rVV10 against rev-vdW-DF2": {"on_each_member's_sign": {"agree": 3, "disagree": 0, "too_close_to_tell": 9}, "on_each_pair's_order": {"agree": 32, "disagree": 0, "too_close_to_tell": 34}, "mean_difference": 0.117, "mean_absolute_difference_as_percent_of_the_mean_size": 35.2, "mean_absolute_difference_in_changes_between_members_as_percent_of_their_mean_size": 2.2}, "optB88-vdW against rev-vdW-DF2": {"on_each_member's_sign": {"agree": 3, "disagree": 0, "too_close_to_tell": 9}, "on_each_pair's_order": {"agree": 34, "disagree": 0, "too_close_to_tell": 32}, "mean_difference": 0.0467, "mean_absolute_difference_as_percent_of_the_mean_size": 14.1, "mean_absolute_difference_in_changes_between_members_as_percent_of_their_mean_size": 1.9}, "BEEF-vdW against rev-vdW-DF2": {"on_each_member's_sign": {"agree": 3, "disagree": 0, "too_close_to_tell": 9}, "on_each_pair's_order": {"agree": 34, "disagree": 0, "too_close_to_tell": 32}, "mean_difference": 0.147, "mean_absolute_difference_as_percent_of_the_mean_size": 44.2, "mean_absolute_difference_in_changes_between_members_as_percent_of_their_mean_size": 3.6}}}]}